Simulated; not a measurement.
{"formula": "BaB5O7F3", "space_group": "Cmc2_1", "property": "dielectric response", "method": {"name": "r²SCAN perturbation theory, at 0 K", "program": "dft", "known_error": "In our tests against measurements, in r²SCAN, electronic permittivities of main-group and closed-shell compounds were typically 4% too high (65 crystals), and static ones under 20 were 4% off (85, mostly measured at room temperature)."}, "notes": ["The indices and the reflectance, at normal incidence, hold well below the gap and above the vibrations, and the polarisability is by Clausius and Mossotti's relation. A single permittivity is a mean over directions, and the single index and the reflectance follow from the mean electronic permittivity. The principal indices are listed lowest first, and the birefringence is their spread.", "Tensors have x along a and y in the plane of a and b, and a Born tensor is that of the atom at its site's listed position, with a row for each direction of the field. An element's sites are numbered in the structure's order.", "The listed frequencies are harmonic, at Γ and transverse, with each degenerate set given once. Stability away from Γ wasn't calculated.", "The static permittivity is for a cell that keeps its shape, so it leaves out any part from a piezoelectric strain.", "The remaining notes are on the crystal's structure and ground state.", "The gap in r²SCAN is typically 20 to 30% too narrow, by our tests."], "structure": {"cell": {"a": 10.194, "b": 9.026, "c": 8.27}, "sites": [["Ba", "4a", 0, 0.2527, 0], ["B", "4a", 0, 0.327, 0.3905], ["B", "8b", 0.1356, 0.1524, 0.5814], ["B", "8b", 0.2294, 0.2633, 0.3262], ["O", "4a", 0, 0.1995, 0.5112], ["O", "8b", 0.1129, 0.3245, 0.2845], ["O", "8b", 0.1579, 0.2224, 0.7368], ["O", "8b", 0.2388, 0.1867, 0.4683], ["F", "4a", 0, 0.4579, 0.4841], ["F", "8b", 0.1301, -0.0032, 0.6017]], "relaxed_in": "r²SCAN", "starting_structure": "a guess, made by putting other elements into another crystal's structure, and relaxing or resizing it with learned potentials"}, "values": {"static_permittivity": 4.82, "electronic_permittivity": 2.32, "ionic_permittivity": 2.5, "refractive_index": 1.52, "principal_refractive_indices": [1.457, 1.546, 1.567], "birefringence": 0.11, "reflectance_below_the_gap": 0.043, "electronic_polarisability_Å3_per_formula_unit": 13.9, "static_permittivity_tensor": [[5.19, 0, 0], [0, 4.41, 0], [0, 0, 4.87]], "electronic_permittivity_tensor": [[2.45, 0, 0], [0, 2.12, 0], [0, 0, 2.39]], "born_charges_e": [{"site": "Ba", "mean": 2.68, "tensor": [[2.88, 0, 0], [0, 2.44, -0.08], [0, 0.05, 2.72]]}, {"site": "B1", "mean": 2.41, "tensor": [[2.58, 0, 0], [0, 2.28, 0.25], [0, -0.15, 2.36]]}, {"site": "B2", "mean": 2.57, "tensor": [[2.57, 0.15, 0.3], [0.1, 2.29, -0.12], [0.01, 0.12, 2.86]]}, {"site": "B3", "mean": 2.09, "tensor": [[2.81, -0.35, -0.3], [-0.14, 1.16, -0.61], [-0.37, -0.79, 2.29]]}, {"site": "O1", "mean": -1.67, "tensor": [[-2.28, 0, 0], [0, -1.26, 0.49], [0, 0.52, -1.46]]}, {"site": "O2", "mean": -1.56, "tensor": [[-2.38, 0.28, 0.08], [0.29, -0.83, 0], [0.06, 0.11, -1.47]]}, {"site": "O3", "mean": -1.66, "tensor": [[-1.84, -0.17, -0.57], [-0.18, -0.84, -0.38], [-0.53, -0.5, -2.28]]}, {"site": "O4", "mean": -1.6, "tensor": [[-1.75, -0.14, 0.28], [-0.2, -0.95, 0.52], [0.4, 0.58, -2.09]]}, {"site": "F1", "mean": -1.05, "tensor": [[-0.64, 0, 0], [0, -1.71, -0.49], [0, -0.38, -0.79]]}, {"site": "F2", "mean": -1.03, "tensor": [[-0.68, -0.2, -0.07], [-0.12, -1.7, 0.03], [-0.03, 0, -0.71]]}], "infrared_active_frequencies_cm-1": [66, 77, 83, 86, 109, 117, 128, 142, 143, 155, 160, 161, 169, 204, 226, 276, 284, 301, 303, 307, 319, 327, 330, 382, 402, 412, 422, 463, 495, 496, 499, 539, 552, 558, 577, 582, 590, 605, 637, 659, 675, 677, 697, 700, 710, 757, 796, 797, 801, 824, 861, 865, 956, 960, 989, 999, 1024, 1024, 1047, 1048, 1059, 1064, 1178, 1211, 1217, 1321, 1378, 1393, 1432, 1442, 1454], "permittivity_that_each_adds": [0.01, 0.05, 0.05, 0.01, 0.04, 0.47, 0.0, 0.03, 0.02, 0.2, 0.02, 0.1, 0.25, 0.0, 0.0, 0.01, 0.0, 0.0, 0.0, 0.01, 0.01, 0.0, 0.0, 0.0, 0.0, 0.01, 0.0, 0.0, 0.0, 0.0, 0.01, 0.01, 0.02, 0.0, 0.0, 0.0, 0.02, 0.0, 0.0, 0.18, 0.01, 0.02, 0.0, 0.02, 0.04, 0.04, 0.0, 0.02, 0.0, 0.03, 0.02, 0.06, 0.04, 0.01, 0.14, 0.02, 0.1, 0.03, 0.05, 0.04, 0.03, 0.01, 0.0, 0.04, 0.0, 0.06, 0.08, 0.0, 0.01, 0.0, 0.0], "other_optical_frequencies_cm-1": [35, 88, 128, 176, 198, 241, 276, 315, 422, 450, 524, 558, 675, 713, 741, 786, 962, 997, 1042, 1191, 1315, 1392], "highest_polar_longitudinal_frequency_cm-1": 1477}, "ground_state": {"method": "r²SCAN", "program": "dft", "energy_above_hull_meV_per_atom": 2, "magnetic_order": "none"}, "notes_on_the_results": {"notes": ["Of the 2.50 that the ions add to the mean permittivity, 0.47 comes from the vibration at 117 cm⁻¹ (kinetic energy 60% Ba and 22% O) and 0.25 from that at 169 cm⁻¹ (48% Ba, 29% O and 15% F). The polar vibrations' mean frequency, weighted by what each adds and taken over inverse squares, is 184 cm⁻¹. That leaves out those under 83 cm⁻¹, which together add only 0.06.", "The lowest optical vibration's kinetic energy is 51% F and 39% O, and the highest one's 68% B and 31% O."]}, "run_times": {"this_property": ["r²SCAN DFPT Γ-point phonons, permittivity and Born charges with their ground state (32 atoms, 32 k-points, further k-points of its own for the field's response): 84 s on 16 vCPUs (AMD EPYC)."]}}